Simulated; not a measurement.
{"formula": "SrLaSi4N7", "space_group": "P6_3mc", "property": "band gap", "method": {"name": "HSE06, without phonons or spin–orbit coupling, but for the values that name the coupling", "program": "dft", "known_error": "In our tests on 150 semiconductors to which it gave 1 to 4 eV, HSE06 missed the measured gap by 0.3 eV on average, and was up to about 1 eV too narrow in ionic ones."}, "values": {"band_gap_eV": 3.66, "gap_type": "indirect", "valence_top_at": "M", "conduction_bottom_at": "Γ", "least_direct_gap_eV": 3.81, "least_direct_gap_at": "Γ", "band_gap_with_spin_orbit_eV": 3.66}, "structure": {"cell": {"a": 6.14, "c": 10.067}, "sites": [["Sr", "2b", "1/3", "2/3", 0], ["La", "2b", "1/3", "2/3", 0.363], ["Si", "2a", 0, 0, 0.4424], ["Si", "6c", 0.1744, 0.8256, 0.671], ["N", "2a", 0, 0, 0.253], ["N", "6c", 0.1483, 0.8517, 0.5041], ["N", "6c", 0.4849, 0.5151, 0.717]], "relaxed_in": "r²SCAN", "starting_structure": "a guess, made by putting other elements into another crystal's structure, and relaxing or resizing it with learned potentials"}, "ground_state": {"method": "r²SCAN", "program": "dft", "energy_above_hull_meV_per_atom": 115, "band_gap_eV": 2.94, "magnetic_order": "none"}, "notes_on_the_results": {"notes": ["Spin–orbit coupling doesn't change the gap in r²SCAN on this structure, and so is taken not to change HSE06's."]}, "run_times": {"this_property": ["HSE06 single point with band energies (26 atoms, 48 k-points, bands at 4 k-points): 37 s on 16 vCPUs (AMD EPYC).", "r²SCAN+SOC single point with band energies (26 atoms, 48 k-points, with a search for the band edges over many further k-points): 53 s on 16 vCPUs (AMD EPYC).", "Together these used 24 vCPU-minutes.", "Of these, the runs added for a study of the band edges with spin–orbit coupling (methods run: r²SCAN+SOC) used 14 vCPU-minutes.", "A calculation may also rest on runs that weren't added for it."]}}